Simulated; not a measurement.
{"property": "nucleation of a metal on a surface: a small cluster, flat against heaped", "metal": "Sb", "atoms": 3, "substrate": "Rh(111)", "series": ["Sb clusters on Rh(111), by the number of atoms", "Clusters of 3 atoms on Rh(111), by the metal", "Clusters of 3 Sb atoms, by the substrate"], "slab": "The slab was cut from the bulk crystal, and its lowest 32 atoms are held. Its cell has 64 atoms.", "method": "Plane-wave PAW DFT, with a dipole correction, a 3×3 k-mesh and 0.15 eV of Gaussian smearing, from which the energies are extrapolated to none. PBEsol (cutoff 420 eV) chose the structures. r²SCAN+rVV10 (450 eV) and RPBE (420 eV) relaxed those again wherever they give a value, with no wider search. Each of these has its own lattice constant. In the DFT code each final energy had a search for lower electronic states with collinear spins, which doesn't try every magnetic order. There is no spin–orbit, zero-point or thermal term, and no vibrations were calculated. The free atom is in each method's lowest state, which needn't be the real atom's.", "search": "The learned potentials PET-MAD-S v1.6.0 and PET-OMat-S v1.0.0 (with D3) relaxed 200 random, grown and altered starts, and any that split or came within 4.3 Å of its periodic image was dropped. PBEsol at 420 eV on a 2×2 k-mesh shifted off Γ began to relax 10 of their low structures, and went on with 5, of which 3 had the full settings. A potential also chose some of the relaxations' steps, but every structure here ends on DFT's own forces (at most 0.06 eV/Å, or 0.08 in the other relaxed methods).", "definitions": "A cluster is heaped if an atom sits on top of others, or stands over 1.2 Å above one and clearly further from the slab, so an upright one counts. Any other is called flat, and can be tilted, puckered or even three-dimensional. Either may be a saddle. One under which a bond of the slab has parted counts apart, as reacted. Reactions, alloying and defects weren't searched for. But for their difference, the energies are of the lower of flat and heaped, and a positive binding is a gain.", "known_errors": "This method missed our own marks against measurements. In r²SCAN+rVV10, dimers' binding on metals had a median error of 47% (0.09 eV; always guessing the measured median gives 34%), too strong in 6 of 14, with the right sign in 10 of 11 changes over 0.1 eV. Lone atoms' binding, nearly all on metals, had a median error of 26% (0.53 eV; always guessing the measured median gives 15%), too strong in 21 of 26, with the right sign in 48 of 62 changes over 0.1 eV. Whether the flat cluster of six is the lower gave the observed wetting in 50 of 59 pairs, and wrongly said 'wets' in 9 and 'does not wet' in 0, while guessing that metals alone are wetted gets 50. No nitride, silica or passivated face was among these. A search of twice the effort from another seed, on 25 random pairs of this sort, ended over 0.1 eV lower for 8 of 129 structures and as much higher for 1 (by at most 1.2 eV, or 11% of that one's binding against free atoms). It found 6 forms that the first hadn't, and missed 3. With a denser mesh (and a metal one layer thicker) or a wider sheet, the binding per atom of 12 clusters of four against free atoms moved by at most 0.09 eV (2%). Heaped less flat moved by at most 0.11 eV (10% of its mean size), but for one case whose new search missed the lowest heap, by 2.0 eV.", "doubts": ["Some of these results are doubtful; see the notes after them."], "energies_eV": {"heaped less flat, for the whole cluster (positive if flat is lower)": {"PBEsol": 3.15, "r²SCAN+rVV10": 3.22, "RPBE": 2.76}, "binding per atom, against lone adatoms": {"PBEsol": -0.01, "r²SCAN+rVV10": -0.02, "RPBE": -0.03}, "binding of the last atom, against a lone adatom": {"PBEsol": -0.04, "r²SCAN+rVV10": -0.04, "RPBE": -0.07}, "binding per atom, against free atoms": {"PBEsol": 5.0, "r²SCAN+rVV10": 4.76, "RPBE": 3.95}}, "agreement_on_the_sign": {"heaped less flat, for the whole cluster (positive if flat is lower)": "all 3 methods agree", "binding per atom, against lone adatoms": "too close to tell, as a value is within 0.04 eV of zero"}, "structures_in_PBEsol": {"surface_cell_ang": [[10.69, 0.0], [5.35, 9.26]], "flat": {"shape": "planar", "raised_atoms": 0, "distances_between_neighbours_ang": [3.39, 3.39], "each_atom's_nearest_in_the_slab_ang": ["Rh 2.54, Rh 2.55, Rh 2.65", "Rh 2.55, Rh 2.60, Rh 2.60", "Rh 2.54, Rh 2.55, Rh 2.65"], "heights_over_the_clean_slab's_highest_atom_but_H_ang": [2.1, 2.15, 2.1], "largest_move_of_a_slab_atom_but_H_ang": 0.12, "bader_charge_e": 1.27, "atoms'_Hirshfeld_moments_muB": [0.0, 0.0, 0.0], "moment_of_the_cell_muB": 0.0, "work_function_eV": 4.66, "binding_within_the_cluster_lifted_off_and_frozen_eV": 2.59, "binding_of_that_frozen_cluster_to_the_slab_eV": 12.4, "distance_to_its_periodic_image_ang": 5.0, "atoms_from_its_middle_ang": ["Sb -0.90 2.78 -0.02", "Sb -1.05 -0.61 0.04", "Sb 1.95 -2.17 -0.02"], "nearest_slab_atoms_ang": ["Rh 0.48 3.36 -2.07", "Rh 3.15 -1.26 -2.07", "Rh 1.74 -3.67 -2.07", "Rh -2.31 3.34 -2.07", "Rh -2.30 -1.33 -2.07", "Rh -0.92 1.02 -2.00", "Rh 0.42 -1.31 -2.00"]}, "heaped": {"shape": "planar", "raised_atoms": 1, "distances_between_neighbours_ang": [2.76, 2.77, 3.44], "each_atom's_nearest_in_the_slab_ang": ["Rh 2.56, Rh 2.56, Rh 2.64", "Rh 2.56, Rh 2.56, Rh 2.64", "Rh 4.17"], "heights_over_the_clean_slab's_highest_atom_but_H_ang": [2.09, 2.11, 4.26], "largest_move_of_a_slab_atom_but_H_ang": 0.1, "bader_charge_e": 0.74, "atoms'_Hirshfeld_moments_muB": [0.0, 0.0, 0.0], "moment_of_the_cell_muB": 0.0, "work_function_eV": 4.62, "binding_within_the_cluster_lifted_off_and_frozen_eV": 5.5, "binding_of_that_frozen_cluster_to_the_slab_eV": 6.34, "distance_to_its_periodic_image_ang": 7.9, "atoms_from_its_middle_ang": ["Sb -1.48 -0.86 -0.73", "Sb 1.50 0.85 -0.71", "Sb -0.02 0.01 1.44"], "nearest_slab_atoms_ang": ["Rh -2.72 0.04 -2.78", "Rh -1.32 -2.39 -2.78", "Rh 1.33 2.37 -2.77", "Rh 2.73 -0.05 -2.77", "Rh 0.02 0.00 -2.72"]}}, "lone_adatom": {"binding_against_the_free_atom_eV": {"PBEsol": 5.0, "r²SCAN+rVV10": 4.77, "RPBE": 3.98}, "in_PBEsol": {"each_atom's_nearest_in_the_slab_ang": ["Rh 2.56, Rh 2.56, Rh 2.56"], "heights_over_the_clean_slab's_highest_atom_but_H_ang": [2.05], "largest_move_of_a_slab_atom_but_H_ang": 0.08, "bader_charge_e": 0.47, "atoms'_Hirshfeld_moments_muB": [0.0], "moment_of_the_cell_muB": 0.0, "work_function_eV": 5.01}}, "free_atom's_unpaired_electrons": {"PBEsol": 3.0, "r²SCAN+rVV10": 3.0, "RPBE": 3.0}, "clean_slab_in_PBEsol": {"work_function_eV": 5.29}, "other_runs": "Those of the lone adatom, the clean slab and the other references are in this pair's record of two atoms, and each smaller cluster's in its own.", "notes_on_the_results": {"doubts": ["The program questioned the state or energy of the flat cluster in r²SCAN+rVV10 (lower_energy_magnetic_state).", "The clean slab is magnetic in r²SCAN+rVV10, which may be an artefact, and the energies there include whatever of that magnetism the metal quenches."]}, "run_times": ["search for a cluster's structures on the learned potential PET-MAD-S v1.6.0 (67 atoms): 304 s on 8 vCPUs (AMD EPYC).", "search for a cluster's structures on the learned potential PET-OMat-S v1.0.0 (67 atoms): 231 s on 8 vCPUs (AMD EPYC).", "PBEsol points of a first look at a cluster (first steps chosen on PET-MAD-S v1.6.0, corrected to them), in the DFT code, 6 runs (67 atoms): 17 to 20 s each on one H100.", "PBEsol points of a first look at a cluster (first steps chosen on PET-OMat-S v1.0.0, corrected to them), in the DFT code, 4 runs (67 atoms): 16 to 20 s each on one H100.", "PBEsol points that relax a cluster, with the search for lower states (first steps chosen on PET-MAD-S v1.6.0, corrected to them), in the DFT code, 3 runs (67 atoms): 28 to 39 s each on one H100.", "r²SCAN+rVV10 points that relax a cluster, with the search for lower states (first steps chosen on PET-MAD-S v1.6.0, corrected to them), in the DFT code, 2 runs (67 atoms): 39 to 79 s each on one H100.", "RPBE points that relax a cluster, with the search for lower states (first steps chosen on PET-MAD-S v1.6.0, corrected to them), in the DFT code, 2 runs (67 atoms): 27 to 30 s each on one H100.", "PBEsol single points of a cluster lifted off its slab, with the search for lower states, in the DFT code, 2 runs (3 atoms): 8 s each on one H100."]}